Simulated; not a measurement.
{"formula": "Bi2(CO3)3", "space_group": "I2_13", "property": "band gap", "method": {"name": "HSE06, without phonons or spin–orbit coupling, but for the values that name the coupling", "program": "dft", "known_error": "In our tests on 56 compounds of Tl, Pb or Bi, HSE06 without spin–orbit coupling missed the measured gap by 0.5 eV on average, and was usually too wide."}, "notes": ["HSE06's band edges were sought on its k-mesh, at points where the ground state's bands lie at or near their edges, and where its own levels pointed to a narrower gap. So a place that symmetry doesn't fix is usually taken from those bands, and is only rough.", "The change that spin–orbit coupling makes to the gap is from HSE06 made self-consistent with it.", "In our tests on 16 gaps under 4 eV, HSE06 with the coupling was 0.2 eV narrower than measured on average, and it can be 1 eV narrower in an ionic crystal.", "Coordinates of k are in the reciprocal axes of the conventional cell."], "structure": {"cell": {"a": 9.42}, "sites": [["Bi", "8a", 0.0311, 0.0311, 0.0311], ["C", "12b", 0.3332, 0, 0.25], ["O", "12b", 0.4684, 0, 0.25], ["O", "24c", 0.0006, 0.1307, 0.2668]], "relaxed_in": "r²SCAN", "starting_structure": "a guess, made by putting other elements into another crystal's structure, and relaxing or resizing it with learned potentials"}, "values": {"band_gap_eV": 5.17, "gap_type": "indirect, but nearly direct", "valence_top_at": "H", "conduction_bottom_at": "near k = (0.87, 0.1, 0.08)", "least_direct_gap_eV": 5.19, "least_direct_gap_at": "near k = (0.92, 0.06, 0.03)", "band_gap_with_spin_orbit_eV": 4.25, "gap_type_with_spin_orbit": "indirect", "least_direct_gap_with_spin_orbit_eV": 4.33}, "ground_state": {"method": "r²SCAN", "program": "dft", "energy_above_hull_meV_per_atom": 0, "band_gap_eV": 4.38, "band_gap_with_spin_orbit_eV": 3.5, "magnetic_order": "none"}, "notes_on_the_results": {"notes": ["At their nearest, the two edges' k-points lie 0.12 Å⁻¹ apart."]}, "run_times": {"this_property": ["HSE06 single point with band energies, 2 runs (28 atoms): 30 s (2×2×2 k-mesh, bands at 3 k-points) and 67 s (3×3×3 k-mesh, bands at 4 k-points) on 16 vCPUs (AMD EPYC).", "HSE06+SOC single point with band energies (28 atoms, 2×2×2 k-mesh, bands at 3 k-points): 2.4 min on 32 vCPUs (AMD EPYC).", "Together these used 1.7 vCPU-hours."]}}